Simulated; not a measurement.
{"formula": "Pt3V2S8", "space_group": "Pbam", "property": "orbital make-up of the electronic states", "method": {"name": "r²SCAN, with Löwdin's projections of the states", "program": "our DFT code", "known_error": "In our tests on 61 crystals, our DFT code and VASP agreed within 0.05 eV on a centre and 1 point on a share nine times in ten, but another choice of orbitals often changes a share by 10 to 60% of itself, and typically moves a centre by 0.1 eV, or by 0.3 for an early metal's d and 0.7 for a metal's p."}, "notes": ["Our DFT code projects the states on free atoms' orbitals, made orthogonal by Löwdin's method, and our own script averages over energy, so counts and shares are approximate.", "A shell's centre is the mean energy of the middle 80% of its filled states, over all its element's atoms, and its marks are the means around their 10% and 90% points. Its count includes its share of the bonds, so a formally empty shell has one too.", "Energies are from the valence-band top, and states are counted down to −12 eV, or −17 for V 3d and S 3p. A shell may have gaps between its marks, so its centre is a mean and needn't be a level. Weight in a distant band can pull a mark far out, and the centre too.", "The shares of the highest filled and the lowest empty state are means over any states that are degenerate with them. Those within 0.3 eV can differ, since a flatter band nearby can outweigh that state.", "The rest of the states lies in shells that aren't named, such as most elements' outer s, or in no orbital, as between the atoms. Most metals' empty p shells aren't projected on, so their neighbours' counts and shares take in part of that weight.", "These states are calculated without spin–orbit coupling, which would split Pt 5d."], "caution": "The crystal's structure or ground state is in some doubt; see the notes after the results.", "values": {"filled_shells": {"Pt 5d": {"electrons_per_atom": 8.4, "centre_eV": -3.73, "lower_mark_eV": -6.2, "upper_mark_eV": -1.2}, "V 3d": {"electrons_per_atom": 3.8, "centre_eV": -2.55, "lower_mark_eV": -6.8, "upper_mark_eV": -0.6}, "S 3p": {"electrons_per_atom": 4.4, "centre_eV": -3.61, "lower_mark_eV": -6.4, "upper_mark_eV": -1.0}}, "shares_within_0.3_eV_of_the_valence_band_top_percent": {"S 3p": 41, "V 3d": 38, "Pt 5d": 15, "the rest": 6}, "shares_within_0.3_eV_of_the_conduction_band_bottom_percent": {"V 3d": 75, "S 3p": 11, "Pt 5d": 8, "the rest": 6}, "shares_of_the_highest_filled_state_percent": {"V 3d": 38, "S 3p": 30, "Pt 5d": 23, "the rest": 9}, "shares_of_the_lowest_empty_state_percent": {"V 3d": 78, "S 3p": 12, "Pt 5d": 3, "the rest": 7}}, "structure": {"cell": {"a": 10.292, "b": 14.273, "c": 3.407}, "sites": [["Pt", "2a", 0, 0, 0], ["Pt", "4g", 0.1333, 0.2739, 0], ["V", "4h", 0.2033, 0.8736, 0.5], ["S", "4g", 0.0412, 0.8413, 0], ["S", "4g", 0.2252, 0.9925, 0], ["S", "4h", 0.0691, 0.3757, 0.5], ["S", "4h", 0.2383, 0.7112, 0.5]], "relaxed_in": "r²SCAN", "starting_structure": "a guess, made by putting other elements into another crystal's structure, and relaxing or resizing it with learned potentials"}, "ground_state": {"method": "r²SCAN", "program": "our DFT code", "energy_above_hull_meV_per_atom": 50, "magnetic_order": "none"}, "notes_on_the_results": {"notes": ["The remaining notes are on the crystal's structure and ground state.", "In r²SCAN, a gap as narrow as this crystal's is often half the real one, or less."]}, "run_times": {"this_property": ["Our DFT code, r²SCAN single point with density of states (26 atoms, 81 k-points, 384-point k-mesh for the density of states): 75 s on 16 vCPUs (AMD EPYC)."]}}